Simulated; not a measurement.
{"material": "P-6m2 NbN(10-10) on Ia-3d Y₃Al₅O₁₂(110)", "family": "metals on semiconductors and insulators", "design": {"substrate": "Y3Al5O12", "film": "NbN P-6m2", "fit": 1}, "method": "One abrupt interface between two stoichiometric slabs in vacuum, at 0 K, with the film strained to the substrate. Indices are on the axes of each space group's standard setting. Each crystal was relaxed beforehand in r²SCAN+rVV10 in VASP. The learned potential PET-MAD ranked its faces and endings, and with D3 chose the arrangement, and but for magnetic metals and some other magnets set the film's thinning and inner displacements and each slab's far face, which DFT holds as they are. r²SCAN+rVV10 in our DFT code (PAW, 480 eV, dipole correction) relaxed up to 6 Å on each side of the interface, and the same atoms of each slab alone, for up to three pairs of endings. The values are those of the pair with the highest work of separation less the cost of its two cuts, which is the potential's less what the bare slabs gain in DFT. That pair's bare substrate is then looked up in a table, made once beforehand, of the slabs that this library's calculations relaxed for the same cut of that face. The lowest in the same cell and on the same k-mesh is taken, unless one on another mesh, or in a smaller cell that tiles this one, is clearly lower. Any with more paired anions is passed over. The table's slab is run as it stands, in this cell and on this k-mesh, and here it's 0.26 J/m² lower than the search's own. So the work of separation, the substrate's bare levels and the dipole are that slab's. The bare film is the search's own, and may not be its lowest. The field that carries the joined cell's band edges to the interface is still fitted with the search's own slab. Band edges are those of the unstrained bulk crystals in HSE06, plus any spin–orbit shift, lined up by the atoms' potentials in each slab's middle, and followed to the interface along any field there. The spin–orbit shifts of Y₃Al₅O₁₂ are from r²SCAN in VASP.", "check_against_measurements": {"summary": "The barriers were compared with published measurements on 249 pairs, whatever face was measured and with a pair's two barriers related by its measured gap, and were 0.45 eV off for electrons and 0.53 for holes (root mean square), with the largest misses on wide gaps. Their differences between two substrates under one metal beat predicting none, though for electrons only narrowly without the gaps of over 5 eV, but those between two metals on one substrate didn't: they were 0.44 eV off against 0.38, though 70% of those measured at 0.2 eV or more had the right sign. The works were compared with those of 62 pairs, mostly from liquid drops on ceramics or glass and then raised by 28% (the median by which the solid metals' calculated surface energies exceed their liquids' measured surface tensions), and were 0.76 J/m² too high on average, most of all on nitrides, SiC and diamond, and their differences were worse than predicting none (1.04 against 0.54 J/m²). The dipole is unchecked. Where two metals' barriers were calculated to differ by 0.65 eV or more, the measured difference was typically a third of that, so a ranking of metals is the calculation's, and may not hold in real contacts. The 25 electron barriers that were calculated at 0.6 eV or less, with 1.5 eV or more for holes, were 0.5 eV too low on average. About a fifth of the library was added after this comparison: most of its magnets, ordered alloys and semimetals, every crystal of over 24 atoms, and those with Pr, Nd or a noble gas. Eleven electron barriers with those metals, seven of them Cr's, were then 0.77 eV off, or 0.43 without Cr on BN, which was 2.2 eV too low. Three more were stopped unfinished.", "properties": {"electron barrier": {"bar": "missed, with an error in a change of substrate of 0.63 eV, against a bar of 0.40 and 1.31 for predicting no change", "least_change_taken_as_resolved": "0.65 eV"}, "hole barrier": {"bar": "missed, with an error in a change of substrate of 0.80 eV, against a bar of 0.40 and 1.71 for predicting no change", "least_change_taken_as_resolved": "0.8 eV"}}, "failed": {"a barrier's change between two metals on one substrate": "an error of 0.44 eV, against a bar of 0.40 and 0.38 for predicting no change", "work of separation": "an error in a change of 1.04 J/m², against a bar of 0.45 and 0.54 for predicting no change"}}, "known_limit": "Against measurements of liquid metals on crystals with a gap, this method's works of separation did worse than predicting no change. They are those of ideal, clean faces, and can be many times the measured ones, above all on diamond, SiC and nitrides.", "warnings": ["Only those faces of Y₃Al₅O₁₂ that have small cells were tried, so it may have one of lower energy.", "Nothing tests how far the two crystals would react in time, or whether this interface could be grown. Other faces, endings or oxygen contents can give very different values."], "caution": "Some of these results are doubtful; see the notes after them.", "substrate": {"formula": "Y3Al5O12", "space_group": "Ia-3d", "lattice_lengths_A": [11.98, 11.98, 11.98], "face": "(110)", "cells_in_the_ending": 1, "outer_planes_before_relaxing": "O, YAl at 0.4 Å, O₃ at 1.0 Å, Y₂Al₂O₄ at 1.6 Å (the cut goes through a plane of O₄, and leaves it partly filled, with O)", "on_the_relaxed_bare_face": "each element's outermost atom lies at a depth of 0.0 Å for O, 0.6 Å for Y and 0.7 Å for Al", "hse06_gap_eV": 6.25, "r2scan_rvv10_gap_without_spin_orbit_coupling_eV": 5.06, "spin_orbit_coupling_included": true, "bare_ionisation_energy_eV": 7.45, "bare_electron_affinity_eV": 1.2}, "film": {"formula": "NbN", "space_group": "P-6m2", "lattice_lengths_A": [2.948, 2.948, 2.873], "face": "(10-10)", "cells_in_the_ending": 1, "outer_planes_before_relaxing": "N, Nb at 0.9 Å, N at 2.6 Å", "on_the_relaxed_bare_face": "each element's outermost atom lies at a depth of 0.0 Å for N and 0.6 Å for Nb", "note": "The lattice lengths are the unstrained crystal's, and the bare levels the strained film's.", "bare_work_function_eV": 5.54}, "fit": "12 cells of NbN(10-10) on 1 of Y₃Al₅O₁₂(110), with [2-42-9] along [1-1-1], in 101.5 Å² and 320 atoms; the film is strained by +1.6% and −1.7% in the plane and +0.0% along its normal", "values": {"electron_barrier_eV": 3.03, "hole_barrier_eV": 3.22, "work_of_separation_J_per_m2": 1.41, "shortest_distance_across_A": 1.85, "interface_dipole_eV": 1.31}, "standard_errors": {}, "definitions": {"electron_barrier_eV": "The substrate's conduction edge less the Fermi level.", "hole_barrier_eV": "The Fermi level less the substrate's valence edge.", "work_of_separation_J_per_m2": "The energy to part the interface into two relaxed slabs, with the film still strained.", "shortest_distance_across_A": "The shortest distance between an atom of the substrate and one of the film.", "interface_dipole_eV": "How far joining raises the film's levels against the substrate's, from where a common vacuum level puts them."}, "search": ["the learned potential PET-MAD, with D3's dispersion, relaxed 32 placings, and has a work of separation of 1.11 J/m² for this one, against its own bare slabs", "Y₃Al₅O₁₂ ends, before relaxing and in one cell of its face, in O, YAl at 0.4 Å, O₃ at 1.0 Å, Y₂Al₂O₄ at 1.6 Å (the cut goes through a plane of O₄, and leaves it partly filled, with O)", "NbN ends, before relaxing and in one cell of its face, in N, Nb at 0.9 Å, N at 2.6 Å"], "other_endings": [], "bonding": "shortest distance across 1.85 Å (N–Al, the film's atom first); contacts within 1.17 times their covalent radii and 0.7 Å of both atoms' shortest: N–Al 3.0 per nm² at 1.85–2.20 Å, Nb–O 3.9 per nm² at 1.86–2.44 Å, N–Y 3.0 per nm² at 2.25–2.76 Å", "structure": {"cell_A": [[10.375, 0.0, 0.0], [-3.458, 9.782, 0.0], [0.0, 0.0, 48.0]], "symbols": "O Y Al O O O Y Y Al Al O O O O O O O O Al Al Al Al O O O O O O O O Y Y Al Al O O O O Y Y Al Al O O O O Y Y Al Al O O O O O O O O Al Al Al Al O O O O O O O O Y Y Al Al O O O O Y Y Al Al O O O O Y Y Al Al O O O O O O O O Al Al Al Al O O O O O O O O Y Y Al Al O O O O Y Y Al Al O O O O Y Y Al Al O O O O O O O O Al Al Al Al O O O O O O O O Y Y Al Al O O O O Y Y Al Al O O O O Y Y Al Al O O O O O O O O Al Al Al Al O O O O O O O O Y Y Al Al O O O Y Al O Nb N Nb N Nb N Nb N Nb N Nb N Nb N Nb N Nb N Nb N Nb N Nb N Nb N Nb N Nb N Nb N Nb N Nb N Nb N Nb N Nb N Nb N Nb N Nb N Nb N Nb N Nb N Nb N Nb N Nb N Nb N Nb N Nb N Nb N Nb N Nb N Nb N Nb N Nb N Nb N Nb N Nb N Nb N Nb N Nb N Nb N Nb N Nb N Nb N Nb N Nb N Nb N Nb N Nb N Nb N Nb N Nb N Nb N Nb N Nb N", "substrate_atoms": 200, "positions_from_the_learned_potential_A": [[2.89, 2.3, 7.2], [6.27, 4.74, 7.55], [4.39, 2.21, 7.96], [6.03, 1.92, 7.3], [2.37, 5.06, 7.98], [-0.4, 4.88, 7.91], [1.13, 3.18, 8.07], [0.95, 6.58, 8.39], [4.17, 7.96, 8.6], [7.53, 1.71, 8.29], [9.15, 1.07, 8.19], [2.61, 8.51, 8.31], [7.46, 6.0, 8.64], [4.8, 3.78, 8.73], [4.73, 6.34, 8.53], [7.62, 3.45, 8.74], [0.26, 8.62, 9.27], [1.24, 1.22, 9.28], [10.16, 0.24, 9.48], [-1.57, 4.86, 9.33], [3.47, 4.93, 9.41], [1.76, 9.61, 9.52], [6.73, 1.01, 9.75], [5.3, 8.72, 9.66], [2.34, 3.56, 10.09], [-0.52, 6.25, 10.15], [-0.54, 3.62, 10.28], [2.37, 6.26, 10.26], [-2.57, 8.49, 10.35], [4.19, 1.4, 9.75], [6.21, 6.73, 10.39], [6.19, 3.14, 10.55], [2.49, 1.82, 10.32], [-0.86, 7.96, 10.42], [4.67, 4.9, 10.96], [7.5, 4.93, 10.99], [2.14, 9.02, 11.21], [9.82, 0.8, 11.2], [0.88, 4.87, 11.5], [7.76, 0.02, 11.63], [2.6, 7.35, 11.61], [9.49, 2.49, 11.56], [4.29, 7.56, 12.01], [7.8, 2.3, 12.03], [-0.49, 8.42, 12.13], [2.28, 1.38, 12.04], [4.28, 0.58, 12.64], [-2.61, 9.16, 12.56], [7.79, 5.51, 12.61], [4.31, 4.3, 12.58], [5.27, 2.79, 12.61], [6.8, 6.98, 12.64], [0.14, 3.12, 12.84], [1.59, 6.66, 12.84], [-0.89, 5.78, 12.98], [2.62, 4.0, 12.98], [5.65, 9.19, 13.5], [6.45, 0.59, 13.5], [6.92, 2.45, 13.67], [1.73, 2.45, 13.67], [5.19, 7.34, 13.67], [-0.0, 7.34, 13.67], [4.72, 5.48, 13.84], [7.38, 4.3, 13.84], [0.89, 8.89, 14.36], [0.84, 0.89, 14.36], [3.32, 1.77, 14.5], [-1.59, 8.01, 14.5], [8.51, 2.06, 14.67], [3.6, 7.72, 14.67], [-0.86, 4.28, 14.73], [2.59, 5.5, 14.73], [2.59, 9.17, 14.73], [9.51, 0.61, 14.73], [0.47, 6.26, 15.19], [1.26, 3.52, 15.19], [6.08, 7.16, 15.36], [6.02, 2.62, 15.36], [2.59, -0.0, 15.79], [6.05, 4.89, 15.79], [7.78, 7.34, 15.79], [4.32, 2.45, 15.79], [8.18, 5.67, 16.22], [3.92, 4.11, 16.22], [9.21, 0.08, 16.39], [2.9, 9.7, 16.39], [4.32, 7.95, 16.85], [7.78, 1.83, 16.85], [0.86, 3.06, 16.85], [0.86, 6.72, 16.85], [2.57, 6.26, 16.91], [-0.84, 3.52, 16.91], [4.02, 1.28, 17.08], [-2.29, 8.51, 17.08], [1.17, 1.36, 17.22], [0.56, 8.42, 17.22], [7.05, 3.83, 17.74], [5.05, 5.95, 17.74], [3.46, 4.89, 17.91], [5.19, -0.0, 17.91], [0.0, 0.0, 17.91], [-1.73, 4.89, 17.91], [-0.14, 5.95, 18.08], [1.87, 3.83, 18.08], [5.75, 8.42, 18.6], [6.35, 1.36, 18.6], [2.9, 8.51, 18.74], [9.21, 1.28, 18.74], [4.35, 3.52, 18.91], [7.75, 6.26, 18.91], [2.59, 1.83, 18.97], [-0.86, 7.95, 18.97], [6.05, 6.72, 18.97], [6.05, 3.06, 18.97], [-2.29, 9.7, 19.43], [4.02, 0.08, 19.43], [-1.26, 4.11, 19.6], [2.99, 5.67, 19.6], [4.32, 9.78, 20.02], [0.86, 4.89, 20.02], [-0.86, 2.45, 20.02], [2.59, 7.34, 20.02], [0.84, 2.62, 20.45], [0.89, 7.16, 20.45], [6.45, 3.52, 20.62], [5.65, 6.26, 20.62], [7.78, 5.5, 21.08], [4.32, 4.28, 21.08], [4.32, 0.61, 21.08], [-2.59, 9.17, 21.08], [-1.59, 7.72, 21.14], [3.32, 2.06, 21.14], [3.6, 8.01, 21.31], [8.51, 1.77, 21.31], [6.02, 0.89, 21.45], [6.08, 8.89, 21.45], [2.2, 4.3, 21.97], [-0.47, 5.48, 21.97], [-0.0, 7.34, 22.14], [5.19, 7.34, 22.14], [1.73, 2.45, 22.14], [6.92, 2.45, 22.14], [1.26, 0.59, 22.31], [0.47, 9.19, 22.31], [7.83, 3.99, 22.78], [4.28, 5.78, 22.79], [6.78, 6.68, 22.92], [5.32, 3.1, 22.95], [1.61, 6.98, 23.19], [0.12, 2.77, 23.18], [2.58, 9.12, 23.23], [9.51, 0.58, 23.26], [-0.84, 4.27, 23.2], [2.58, 5.51, 23.24], [7.39, 1.34, 23.62], [4.71, 8.38, 23.7], [2.63, 2.26, 23.78], [-0.9, 7.61, 23.78], [6.05, 4.89, 24.26], [2.55, 0.01, 24.18], [4.31, 2.47, 24.25], [-2.57, 7.34, 24.2], [4.62, 0.76, 24.68], [-2.98, 9.02, 24.68], [2.38, 4.93, 24.88], [-0.47, 4.9, 24.76], [1.04, 3.18, 25.35], [1.07, 6.67, 25.7], [4.32, 7.87, 25.37], [7.74, 1.85, 25.26], [9.35, 1.2, 25.57], [2.66, 8.53, 25.47], [7.51, 6.17, 25.43], [4.67, 3.58, 25.54], [4.75, 6.2, 25.64], [7.48, 3.53, 25.54], [0.31, 8.69, 26.72], [1.68, 1.01, 26.28], [-3.26, 9.69, 26.42], [-1.66, 4.94, 26.26], [3.49, 4.89, 26.59], [5.03, 0.14, 26.33], [6.64, 1.08, 26.45], [5.41, 8.6, 26.61], [2.43, 3.42, 27.15], [-0.63, 6.26, 27.02], [-0.4, 3.72, 26.86], [2.52, 6.25, 27.19], [-2.52, 8.36, 27.42], [4.36, 1.38, 27.52], [6.2, 6.54, 27.38], [6.03, 3.17, 27.4], [2.66, 1.77, 27.6], [-0.91, 7.79, 27.67], [4.82, 4.84, 27.9], [7.49, 4.92, 27.62], [-0.27, 1.01, 28.18], [8.0, 0.26, 27.9], [-0.71, 2.74, 28.14], [7.97, 2.47, 28.43], [-0.63, 5.21, 40.8], [7.73, 4.8, 39.97], [8.88, 3.99, 38.28], [6.87, 3.58, 37.43], [-0.63, 5.21, 35.72], [7.73, 4.8, 34.87], [8.89, 3.98, 33.15], [6.85, 3.58, 32.33], [7.97, 2.75, 30.49], [7.74, 4.82, 30.05], [5.71, 4.4, 40.8], [3.7, 3.99, 39.97], [4.85, 3.17, 38.28], [2.83, 2.76, 37.43], [5.71, 4.39, 35.72], [3.7, 3.99, 34.87], [4.84, 3.18, 33.16], [2.81, 2.75, 32.31], [4.0, 1.95, 30.57], [3.66, 3.97, 30.03], [7.44, 6.84, 40.8], [5.43, 6.43, 39.97], [6.58, 5.62, 38.28], [4.56, 5.21, 37.43], [7.44, 6.84, 35.72], [5.43, 6.43, 34.87], [6.59, 5.61, 33.17], [4.56, 5.22, 32.3], [5.7, 4.42, 30.56], [5.5, 6.49, 29.94], [-1.2, 9.29, 40.8], [7.16, 8.88, 39.97], [-2.07, 8.06, 38.28], [6.29, 7.65, 37.43], [-1.2, 9.28, 35.72], [7.16, 8.88, 34.87], [-2.06, 8.07, 33.17], [6.31, 7.64, 32.39], [7.46, 6.85, 30.62], [7.13, 8.81, 30.04], [1.68, 3.58, 40.8], [-0.34, 3.17, 39.97], [0.81, 2.36, 38.28], [9.17, 1.95, 37.43], [1.68, 3.58, 35.72], [-0.34, 3.17, 34.87], [0.8, 2.35, 33.13], [9.18, 1.96, 32.28], [-0.05, 1.05, 30.41], [-0.29, 3.22, 29.87], [3.41, 6.03, 40.8], [1.39, 5.62, 39.97], [2.54, 4.8, 38.28], [0.53, 4.39, 37.43], [3.41, 6.02, 35.72], [1.39, 5.62, 34.87], [2.54, 4.79, 33.14], [0.53, 4.39, 32.29], [1.71, 3.62, 30.53], [1.39, 5.61, 29.94], [5.14, 8.47, 40.8], [3.12, 8.06, 39.97], [4.27, 7.25, 38.28], [2.25, 6.84, 37.43], [5.14, 8.47, 35.72], [3.12, 8.06, 34.87], [4.27, 7.23, 33.18], [2.27, 6.83, 32.28], [3.39, 6.02, 30.42], [3.16, 8.13, 29.9], [-0.05, 1.14, 40.8], [8.31, 0.73, 39.97], [6.0, 9.69, 38.28], [3.98, 9.28, 37.43], [-0.05, 1.13, 35.72], [8.31, 0.73, 34.87], [6.01, 9.71, 33.17], [3.96, 9.26, 32.4], [5.14, 8.42, 30.72], [8.24, 0.59, 30.12], [1.1, 7.66, 40.8], [-0.91, 7.25, 39.97], [0.24, 6.43, 38.28], [-1.78, 6.02, 37.43], [1.1, 7.65, 35.72], [-0.91, 7.25, 34.87], [0.25, 6.42, 33.15], [-1.75, 6.04, 32.32], [-0.61, 5.23, 30.52], [-0.88, 7.33, 29.77], [6.29, 0.32, 40.8], [0.82, 9.69, 39.97], [1.97, 8.88, 38.28], [-0.05, 8.47, 37.43], [6.29, 0.32, 35.72], [0.82, 9.69, 34.87], [1.96, 8.86, 33.18], [-0.04, 8.46, 32.31], [1.14, 7.67, 30.54], [0.82, 9.67, 29.99], [8.02, 2.77, 40.8], [6.0, 2.36, 39.97], [7.15, 1.54, 38.28], [5.14, 1.13, 37.43], [8.02, 2.76, 35.72], [6.0, 2.36, 34.87], [7.16, 1.55, 33.17], [5.12, 1.13, 32.36], [6.24, 0.29, 30.69], [5.94, 2.36, 29.96], [3.98, 1.95, 40.8], [1.97, 1.54, 39.97], [3.12, 0.73, 38.28], [1.1, 0.32, 37.43], [3.98, 1.95, 35.72], [1.97, 1.54, 34.87], [3.11, 0.72, 33.16], [1.11, 0.33, 32.29], [-1.17, 9.3, 30.57], [2.07, 1.55, 29.68]], "relaxed_positions_A": [[2.89, 2.3, 7.2], [6.27, 4.74, 7.55], [4.39, 2.21, 7.96], [6.03, 1.92, 7.3], [2.37, 5.06, 7.98], [-0.4, 4.88, 7.91], [1.13, 3.18, 8.07], [0.95, 6.58, 8.39], [4.17, 7.96, 8.6], [7.53, 1.71, 8.29], [9.15, 1.07, 8.19], [2.61, 8.51, 8.31], [7.46, 6.0, 8.64], [4.8, 3.78, 8.73], [4.73, 6.34, 8.53], [7.62, 3.45, 8.74], [0.26, 8.62, 9.27], [1.24, 1.22, 9.28], [10.16, 0.24, 9.48], [-1.57, 4.86, 9.33], [3.47, 4.93, 9.41], [1.76, 9.61, 9.52], [6.73, 1.01, 9.75], [5.3, 8.72, 9.66], [2.34, 3.56, 10.09], [-0.52, 6.25, 10.15], [-0.54, 3.62, 10.28], [2.37, 6.26, 10.26], [-2.57, 8.49, 10.35], [4.19, 1.4, 9.75], [6.21, 6.73, 10.39], [6.19, 3.14, 10.55], [2.49, 1.82, 10.32], [-0.86, 7.96, 10.42], [4.67, 4.9, 10.96], [7.5, 4.93, 10.99], [2.14, 9.02, 11.21], [9.82, 0.8, 11.2], [0.88, 4.87, 11.5], [7.76, 0.02, 11.63], [2.6, 7.35, 11.61], [9.49, 2.49, 11.56], [4.29, 7.56, 12.01], [7.8, 2.3, 12.03], [-0.49, 8.42, 12.13], [2.28, 1.38, 12.04], [4.28, 0.58, 12.64], [-2.61, 9.16, 12.56], [7.79, 5.51, 12.61], [4.31, 4.3, 12.58], [5.27, 2.79, 12.61], [6.8, 6.98, 12.64], [0.14, 3.12, 12.84], [1.59, 6.66, 12.84], [-0.89, 5.78, 12.98], [2.62, 4.0, 12.98], [5.65, 9.19, 13.5], [6.45, 0.59, 13.5], [6.92, 2.45, 13.67], [1.73, 2.45, 13.67], [5.19, 7.34, 13.67], [0.0, 7.34, 13.67], [4.72, 5.48, 13.84], [7.38, 4.3, 13.84], [0.89, 8.89, 14.36], [0.84, 0.89, 14.36], [3.32, 1.77, 14.5], [-1.59, 8.01, 14.5], [8.51, 2.06, 14.67], [3.6, 7.72, 14.67], [-0.86, 4.28, 14.73], [2.59, 5.5, 14.73], [2.59, 9.17, 14.73], [9.51, 0.61, 14.73], [0.47, 6.26, 15.19], [1.26, 3.52, 15.19], [6.08, 7.16, 15.36], [6.02, 2.62, 15.36], [2.59, 0.0, 15.79], [6.05, 4.89, 15.79], [7.78, 7.34, 15.79], [4.32, 2.45, 15.79], [8.18, 5.67, 16.22], [3.92, 4.11, 16.22], [9.21, 0.08, 16.39], [2.9, 9.7, 16.39], [4.32, 7.95, 16.85], [7.78, 1.83, 16.85], [0.86, 3.06, 16.85], [0.86, 6.72, 16.85], [2.57, 6.26, 16.91], [-0.84, 3.52, 16.91], [4.02, 1.28, 17.08], [-2.29, 8.51, 17.08], [1.17, 1.36, 17.22], [0.56, 8.42, 17.22], [7.05, 3.83, 17.74], [5.05, 5.95, 17.74], [3.46, 4.89, 17.91], [5.19, 0.0, 17.91], [0.0, 0.0, 17.91], [-1.73, 4.89, 17.91], [-0.14, 5.95, 18.08], [1.87, 3.83, 18.08], [5.75, 8.42, 18.6], [6.35, 1.36, 18.6], [2.9, 8.51, 18.74], [9.21, 1.28, 18.74], [4.35, 3.52, 18.91], [7.75, 6.26, 18.91], [2.59, 1.83, 18.97], [-0.86, 7.95, 18.97], [6.05, 6.72, 18.97], [6.05, 3.06, 18.97], [-2.29, 9.7, 19.43], [4.02, 0.08, 19.43], [-1.26, 4.11, 19.6], [2.99, 5.67, 19.6], [4.32, 9.78, 20.02], [0.86, 4.89, 20.02], [-0.86, 2.45, 20.02], [2.59, 7.34, 20.02], [0.84, 2.62, 20.45], [0.89, 7.16, 20.45], [6.45, 3.52, 20.62], [5.65, 6.26, 20.62], [7.78, 5.5, 21.08], [4.32, 4.28, 21.08], [4.32, 0.61, 21.08], [-2.59, 9.17, 21.08], [-1.59, 7.72, 21.14], [3.32, 2.06, 21.14], [3.6, 8.01, 21.31], [8.51, 1.77, 21.31], [6.02, 0.89, 21.45], [6.08, 8.89, 21.45], [2.2, 4.3, 21.97], [-0.47, 5.48, 21.97], [0.0, 7.34, 22.14], [5.19, 7.34, 22.14], [1.73, 2.45, 22.14], [6.92, 2.45, 22.14], [1.26, 0.59, 22.31], [0.47, 9.19, 22.31], [7.83, 3.98, 22.8], [4.29, 5.78, 22.83], [6.8, 6.68, 22.93], [5.33, 3.09, 22.97], [1.6, 6.97, 23.19], [0.13, 2.78, 23.18], [2.59, 9.13, 23.21], [9.5, 0.59, 23.24], [-0.84, 4.26, 23.19], [2.58, 5.51, 23.23], [7.37, 1.32, 23.63], [4.71, 8.38, 23.69], [2.63, 2.29, 23.81], [-0.85, 7.58, 23.87], [6.08, 4.89, 24.24], [2.53, 0.04, 24.16], [4.32, 2.44, 24.25], [-2.56, 7.35, 24.22], [4.61, 0.74, 24.7], [-2.97, 9.01, 24.69], [2.33, 5.01, 24.93], [-0.49, 4.88, 24.76], [0.97, 3.13, 25.38], [0.86, 6.72, 25.49], [4.33, 7.88, 25.35], [7.75, 1.83, 25.26], [9.39, 1.23, 25.5], [2.64, 8.44, 25.5], [7.51, 6.16, 25.43], [4.67, 3.58, 25.54], [4.7, 6.2, 25.67], [7.47, 3.5, 25.53], [0.33, 8.62, 26.75], [1.69, 1.02, 26.29], [-3.26, 9.71, 26.45], [-1.69, 4.88, 26.28], [3.52, 4.81, 26.38], [5.02, 0.11, 26.35], [6.64, 1.06, 26.45], [5.41, 8.61, 26.58], [2.45, 3.43, 27.11], [-0.64, 6.22, 27.0], [-0.46, 3.67, 26.91], [2.59, 6.17, 27.43], [-2.49, 8.33, 27.41], [4.35, 1.37, 27.53], [6.28, 6.59, 27.37], [6.02, 3.14, 27.45], [2.65, 1.77, 27.63], [-0.89, 7.74, 27.74], [4.66, 4.91, 27.91], [7.39, 4.88, 27.6], [-0.31, 0.94, 28.11], [7.97, 0.22, 27.95], [-0.77, 2.67, 28.19], [7.9, 2.4, 28.46], [-0.65, 5.12, 40.88], [7.71, 4.71, 40.05], [8.86, 3.9, 38.36], [6.85, 3.49, 37.5], [-0.65, 5.12, 35.8], [7.71, 4.71, 34.95], [8.87, 3.9, 33.23], [6.83, 3.49, 32.42], [7.92, 2.69, 30.6], [7.69, 4.74, 30.18], [5.69, 4.31, 40.88], [3.68, 3.9, 40.05], [4.83, 3.08, 38.36], [2.81, 2.67, 37.5], [5.69, 4.3, 35.8], [3.68, 3.9, 34.95], [4.83, 3.08, 33.27], [2.79, 2.67, 32.35], [3.97, 1.86, 30.65], [3.59, 3.95, 30.08], [7.42, 6.75, 40.88], [5.41, 6.34, 40.05], [6.56, 5.53, 38.36], [4.54, 5.12, 37.5], [7.42, 6.75, 35.8], [5.41, 6.34, 34.95], [6.57, 5.52, 33.27], [4.6, 5.09, 32.53], [5.59, 4.41, 30.74], [5.46, 6.4, 29.93], [-1.22, 9.2, 40.88], [7.14, 8.79, 40.05], [-2.09, 7.97, 38.36], [6.27, 7.56, 37.5], [-1.22, 9.19, 35.8], [7.14, 8.79, 34.95], [-2.08, 7.98, 33.24], [6.26, 7.55, 32.44], [7.42, 6.75, 30.7], [7.07, 8.73, 30.1], [1.66, 3.49, 40.88], [-0.36, 3.08, 40.05], [0.8, 2.27, 38.36], [9.15, 1.86, 37.5], [1.66, 3.49, 35.8], [-0.36, 3.08, 34.95], [0.79, 2.26, 33.2], [9.15, 1.86, 32.34], [-0.09, 0.96, 30.54], [-0.35, 3.11, 29.95], [3.39, 5.94, 40.88], [1.37, 5.53, 40.05], [2.52, 4.71, 38.36], [0.51, 4.3, 37.5], [3.39, 5.93, 35.8], [1.37, 5.53, 34.95], [2.55, 4.73, 33.23], [0.53, 4.3, 32.34], [1.67, 3.49, 30.6], [1.39, 5.52, 29.93], [5.12, 8.38, 40.88], [3.1, 7.97, 40.05], [4.25, 7.16, 38.36], [2.24, 6.75, 37.5], [5.12, 8.38, 35.8], [3.1, 7.97, 34.95], [4.22, 7.1, 33.26], [2.18, 6.77, 32.5], [3.26, 5.86, 29.13], [3.12, 7.94, 29.86], [-0.07, 1.05, 40.88], [8.29, 0.64, 40.05], [5.98, 9.6, 38.36], [3.97, 9.19, 37.5], [-0.07, 1.04, 35.8], [8.29, 0.64, 34.95], [5.98, 9.61, 33.24], [3.95, 9.15, 32.44], [5.11, 8.31, 30.75], [8.23, 0.49, 30.16], [1.08, 7.57, 40.88], [-0.93, 7.16, 40.05], [0.22, 6.34, 38.36], [-1.8, 5.93, 37.5], [1.08, 7.56, 35.8], [-0.93, 7.16, 34.95], [0.22, 6.34, 33.25], [-1.77, 5.94, 32.4], [-0.66, 5.12, 30.62], [-0.89, 7.24, 29.86], [6.27, 0.23, 40.88], [0.8, 9.6, 40.05], [1.95, 8.79, 38.36], [-0.07, 8.38, 37.5], [6.27, 0.23, 35.8], [0.8, 9.6, 34.95], [1.94, 8.78, 33.27], [-0.08, 8.37, 32.39], [1.17, 7.51, 30.71], [0.82, 9.55, 30.1], [8.0, 2.68, 40.88], [5.98, 2.27, 40.05], [7.14, 1.45, 38.36], [5.12, 1.04, 37.5], [8.0, 2.67, 35.8], [5.98, 2.27, 34.95], [7.14, 1.46, 33.24], [5.11, 1.04, 32.43], [6.22, 0.19, 30.75], [5.89, 2.33, 30.09], [3.97, 1.86, 40.88], [1.95, 1.45, 40.05], [3.1, 0.64, 38.36], [1.08, 0.23, 37.5], [3.97, 1.86, 35.8], [1.95, 1.45, 34.95], [3.09, 0.63, 33.23], [1.09, 0.24, 32.34], [-1.19, 9.19, 30.64], [2.05, 1.48, 29.72]], "largest_force_eV_per_A": 0.068}, "notes_on_the_results": {"warnings": ["Y₃Al₅O₁₂'s bare levels, and so the dipole, are those of its partly filled plane, and may be far from a real surface's. So may the line-up, where the crystals hardly bond.", "The joined cell has rearranged, moving an atom of Nb in NbN by 1.6 Å, and another search could end elsewhere.", "Alone, the slab of Y₃Al₅O₁₂ has rearranged, moving an atom of O by 2.8 Å. Its bare levels are that slab's, and the work is measured against it.", "The method joins the film to the table's slab again only where under 0.5 J/m² of work is left, so this joined cell is the search's own, and may not be the lowest. A lower one would have a higher work, and could have another line-up and dipole.", "The comparison with measurements had each search's own bare slabs and joined cell, so it doesn't test a work that is found this way."]}, "run_times": ["structure search with the learned potential PET-MAD and D3 (320 atoms): 1,295 s on 16 vCPUs (Intel Xeon).", "r²SCAN+rVV10 potentials and edges of a bulk crystal in our DFT code (80 atoms): 13 s on 16 vCPUs (AMD EPYC).", "HSE06 band edges of a bulk crystal in our DFT code (80 atoms): 28 s on 60 vCPUs (AMD EPYC).", "r²SCAN+rVV10 relaxation of a slab in our DFT code, 3 runs (120 to 320 atoms): 58 to 2,704 s each on 16 vCPUs (AMD EPYC, Intel Xeon).", "r²SCAN+rVV10 single point of a slab in our DFT code (320 atoms): 471 s on 60 vCPUs (AMD EPYC).", "r²SCAN+rVV10 single point of a slab in our DFT code, 2 runs (120 to 200 atoms): 45 to 456 s each on 16 vCPUs (AMD EPYC, Intel Xeon).", "r²SCAN+rVV10 single point of the table's slab in our DFT code (200 atoms): 424 s on 16 vCPUs (Intel Xeon).", "HSE06 band edges of Y₃Al₅O₁₂, at listed points and over the zone, in our DFT code (80 atoms): 61 s on 16 vCPUs (AMD EPYC)."]}